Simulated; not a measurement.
{"series": "Reactions at a model of a geminal silanol (silica, as Si(OH)2(OSiH3)2), at its H–OSi(OH)(OSiH3)2: oxidative addition", "what_changes": "the molecule", "about": "These values are gathered from the members' own records, and the series may have further members that aren't given here. A pair of members is compared in the methods that have both. The methods disagree on it if two put it in opposite orders, each by more than any stated margin, and it's otherwise too close to tell if one is within that margin. Signs are counted likewise. A percentage is null where the mean size is within the margin. Agreement between methods doesn't show that they're right.", "quantities": [{"quantity": "the reaction's enthalpy at 298 K, in kJ/mol", "methods_and_checks": ["Single points in def2-TZVPD in PySCF, on ωB97X-D3(BJ) structures (or in a few cases ωB97X-V's) that the learned potential OrbMol-v2 proposed, with harmonic thermal terms. Each is one reaction of free molecules in the gas, which was listed by rule, and the pair may react faster in another way. Against measurements on small molecules, ωB97M-V missed three of our five marks. Its reaction enthalpies are off by 7 kJ/mol on average (8%) in 27 cases with no transition metal, which passed, and by 20 (24%) in 14 with one, which missed. Its 16 rates of abstraction are off threefold on average, which passed. Its 12 other rates are off twentyfold, and their changes between like cases by 106%, which missed. The worst are its only two of transition metals: Ti(NMe2)4 with NH3 is ten million times too slow, for no known reason, and Fe(CO)4 with H2, which changes spin, 20,000 times too fast. Its 20 activation energies are off by 7 kJ/mol (42%), which missed. In that order CCSD(T), which lacks that Ti case, is off by 6%, 16%, elevenfold, eightfold and 21%. Four more cases have no calculated rate. Nearly all the rates are of silanes and germanes, and none is of Mo, W, Ru, Rh or Ir, nor of an exchange between centres, a silylation, an addition to an oxo or a transfer of O. The second reactant is a small molecule that stands for one site of a surface, and its other groups only cap the bonds that would go on into the solid. It's free in the gas, so it lacks the solid's stiffness, crowding and neighbouring sites, and a cap that bends round and binds can set a value or a trend. Each molecule is taken as a monomer, though some dimerise, as many of Al's do. No site's model was checked against a measurement on a surface. So a small difference between two sites may be chance."], "members": [{"member": "CoCp(CO) + Si(OH)2(OSiH3)2 → CoH(OSi(OH)(OSiH3)2)Cp(CO) (Cp is cyclopentadienyl, C5H5) (CoCp(CO) as a triplet)", "note": "CoCp(CO) is a fragment of the precursor CoCp(CO)2, and the cost of making it is left out. Its own record has doubts.", "ωB97M-V": 7.5, "PW6B95-D3(BJ)": 17.2, "PBE0-D3(BJ)": 24.3, "r²SCAN-D4": -30.9}, {"member": "Mo(CO)5 + Si(OH)2(OSiH3)2 → MoH(OSi(OH)(OSiH3)2)(CO)5", "note": "Mo(CO)5 is a fragment of the precursor Mo(CO)6, and the cost of making it is left out. Its own record has doubts.", "ωB97M-V": -37.1, "PW6B95-D3(BJ)": -13.0, "PBE0-D3(BJ)": -7.9, "r²SCAN-D4": -13.2}, {"member": "Mo(MeCp)(CO)(NO) + Si(OH)2(OSiH3)2 → MoH(OSi(OH)(OSiH3)2)(MeCp)(CO)(NO) (MeCp is methylcyclopentadienyl, C6H7)", "note": "Mo(MeCp)(CO)(NO) is a fragment of the precursor Mo(MeCp)(CO)2(NO), and the cost of making it is left out. Its own record has doubts.", "ωB97M-V": -130.9, "PW6B95-D3(BJ)": -125.3, "PBE0-D3(BJ)": -122.2, "r²SCAN-D4": -136.1}, {"member": "Mo(cyclo[CH2CHCHCHCHCHCH])(CO)2 + Si(OH)2(OSiH3)2 → MoH(cyclo[CH2CHCHCHCHCHCH])(OSi(OH)(OSiH3)2)(CO)2", "note": "Mo(cyclo[CH2CHCHCHCHCHCH])(CO)2 is a fragment of the precursor Mo(cyclo[CH2CHCHCHCHCHCH])(CO)3, and the cost of making it is left out. Its own record has doubts.", "ωB97M-V": -103.7, "PW6B95-D3(BJ)": -91.3, "PBE0-D3(BJ)": -84.2, "r²SCAN-D4": -94.6}, {"member": "MoCp2 + Si(OH)2(OSiH3)2 → MoH(OSi(OH)(OSiH3)2)Cp2 (Cp is cyclopentadienyl, C5H5) (MoCp2 as a triplet)", "note": "MoCp2 is a fragment of the precursor MoH2Cp2, and the cost of making it is left out. Its own record has doubts.", "ωB97M-V": -119.3, "PW6B95-D3(BJ)": -132.8, "PBE0-D3(BJ)": -120.2, "r²SCAN-D4": -139.3}, {"member": "Ru(C2H5)Cp(CO) + Si(OH)2(OSiH3)2 → RuH(OSi(OH)(OSiH3)2)(C2H5)Cp(CO) (Cp is cyclopentadienyl, C5H5)", "note": "Ru(C2H5)Cp(CO) is a fragment of the precursor Ru(C2H5)Cp(CO)2, and the cost of making it is left out. Its own record has doubts.", "ωB97M-V": 20.0, "PW6B95-D3(BJ)": 24.6, "PBE0-D3(BJ)": 23.6, "r²SCAN-D4": 1.3}, {"member": "Ru(chd)(CO)2 + Si(OH)2(OSiH3)2 → RuH(OSi(OH)(OSiH3)2)(chd)(CO)2 (chd is 1,3-cyclohexadiene, C6H8)", "note": "Ru(chd)(CO)2 is a fragment of the precursor Ru(chd)(CO)3, and the cost of making it is left out. In the product the new group has bent back and binds the metal again (Ru–H 1.83 Å, order 0.29), which lowers its enthalpy and entropy. A surface may not allow that, unless it's by a neighbouring group of the site itself.", "ωB97M-V": -55.0, "PW6B95-D3(BJ)": -41.4, "PBE0-D3(BJ)": -43.2, "r²SCAN-D4": -56.4}], "agreement": {"margin": 4.0, "all methods": {"on_each_member's_sign": {"agree": 5, "disagree": 1, "too_close_to_tell": 1}, "on_each_pair's_order": {"agree": 18, "disagree": 2, "too_close_to_tell": 1}}, "PW6B95-D3(BJ) against ωB97M-V": {"on_each_member's_sign": {"agree": 7, "disagree": 0}, "on_each_pair's_order": {"agree": 20, "disagree": 1}, "mean_difference": 8.07, "mean_absolute_difference_as_percent_of_the_mean_size": 17.6, "mean_absolute_difference_in_changes_between_members_as_percent_of_their_mean_size": 17.8}, "PBE0-D3(BJ) against ωB97M-V": {"on_each_member's_sign": {"agree": 7, "disagree": 0}, "on_each_pair's_order": {"agree": 19, "disagree": 0, "too_close_to_tell": 2}, "mean_difference": 12.7, "mean_absolute_difference_as_percent_of_the_mean_size": 19.1, "mean_absolute_difference_in_changes_between_members_as_percent_of_their_mean_size": 16.8}, "r²SCAN-D4 against ωB97M-V": {"on_each_member's_sign": {"agree": 5, "disagree": 1, "too_close_to_tell": 1}, "on_each_pair's_order": {"agree": 19, "disagree": 1, "too_close_to_tell": 1}, "mean_difference": -7.24, "mean_absolute_difference_as_percent_of_the_mean_size": 24.6, "mean_absolute_difference_in_changes_between_members_as_percent_of_their_mean_size": 34.0}}}, {"quantity": "the enthalpy of the fastest path's highest saddle over the free reactants at 298 K, in kJ/mol", "methods_and_checks": ["Single points in def2-TZVPD in PySCF, on ωB97X-D3(BJ) structures (or in a few cases ωB97X-V's) that the learned potential OrbMol-v2 proposed, with harmonic thermal terms. Each is one reaction of free molecules in the gas, which was listed by rule, and the pair may react faster in another way. Against measurements on small molecules, ωB97M-V missed three of our five marks. Its reaction enthalpies are off by 7 kJ/mol on average (8%) in 27 cases with no transition metal, which passed, and by 20 (24%) in 14 with one, which missed. Its 16 rates of abstraction are off threefold on average, which passed. Its 12 other rates are off twentyfold, and their changes between like cases by 106%, which missed. The worst are its only two of transition metals: Ti(NMe2)4 with NH3 is ten million times too slow, for no known reason, and Fe(CO)4 with H2, which changes spin, 20,000 times too fast. Its 20 activation energies are off by 7 kJ/mol (42%), which missed. In that order CCSD(T), which lacks that Ti case, is off by 6%, 16%, elevenfold, eightfold and 21%. Four more cases have no calculated rate. Nearly all the rates are of silanes and germanes, and none is of Mo, W, Ru, Rh or Ir, nor of an exchange between centres, a silylation, an addition to an oxo or a transfer of O. The second reactant is a small molecule that stands for one site of a surface, and its other groups only cap the bonds that would go on into the solid. It's free in the gas, so it lacks the solid's stiffness, crowding and neighbouring sites, and a cap that bends round and binds can set a value or a trend. Each molecule is taken as a monomer, though some dimerise, as many of Al's do. No site's model was checked against a measurement on a surface. So a small difference between two sites may be chance."], "members": [{"member": "CoCp(CO) + Si(OH)2(OSiH3)2 → CoH(OSi(OH)(OSiH3)2)Cp(CO) (Cp is cyclopentadienyl, C5H5) (CoCp(CO) as a triplet)", "note": "CoCp(CO) is a fragment of the precursor CoCp(CO)2, and the cost of making it is left out. Its own record has doubts.", "ωB97M-V": 83.0, "PW6B95-D3(BJ)": 86.8, "PBE0-D3(BJ)": 87.4, "r²SCAN-D4": 29.2}, {"member": "Mo(CO)5 + Si(OH)2(OSiH3)2 → MoH(OSi(OH)(OSiH3)2)(CO)5", "note": "Mo(CO)5 is a fragment of the precursor Mo(CO)6, and the cost of making it is left out. Its own record has doubts.", "ωB97M-V": 61.3, "PW6B95-D3(BJ)": 70.3, "PBE0-D3(BJ)": 70.3, "r²SCAN-D4": 59.2}, {"member": "Mo(MeCp)(CO)(NO) + Si(OH)2(OSiH3)2 → MoH(OSi(OH)(OSiH3)2)(MeCp)(CO)(NO) (MeCp is methylcyclopentadienyl, C6H7)", "note": "Mo(MeCp)(CO)(NO) is a fragment of the precursor Mo(MeCp)(CO)2(NO), and the cost of making it is left out. Its own record has doubts.", "ωB97M-V": -27.8, "PW6B95-D3(BJ)": -33.1, "PBE0-D3(BJ)": -40.2, "r²SCAN-D4": -53.0}, {"member": "Mo(cyclo[CH2CHCHCHCHCHCH])(CO)2 + Si(OH)2(OSiH3)2 → MoH(cyclo[CH2CHCHCHCHCHCH])(OSi(OH)(OSiH3)2)(CO)2", "note": "Mo(cyclo[CH2CHCHCHCHCHCH])(CO)2 is a fragment of the precursor Mo(cyclo[CH2CHCHCHCHCHCH])(CO)3, and the cost of making it is left out. Its own record has doubts.", "ωB97M-V": -11.9, "PW6B95-D3(BJ)": -9.8, "PBE0-D3(BJ)": -17.5, "r²SCAN-D4": -30.7}, {"member": "MoCp2 + Si(OH)2(OSiH3)2 → MoH(OSi(OH)(OSiH3)2)Cp2 (Cp is cyclopentadienyl, C5H5) (MoCp2 as a triplet)", "note": "MoCp2 is a fragment of the precursor MoH2Cp2, and the cost of making it is left out. Its own record has doubts.", "ωB97M-V": 27.0, "PW6B95-D3(BJ)": 10.7, "PBE0-D3(BJ)": 17.6, "r²SCAN-D4": 4.8}, {"member": "Ru(C2H5)Cp(CO) + Si(OH)2(OSiH3)2 → RuH(OSi(OH)(OSiH3)2)(C2H5)Cp(CO) (Cp is cyclopentadienyl, C5H5)", "note": "Ru(C2H5)Cp(CO) is a fragment of the precursor Ru(C2H5)Cp(CO)2, and the cost of making it is left out. Its own record has doubts.", "ωB97M-V": 66.7, "PW6B95-D3(BJ)": 67.6, "PBE0-D3(BJ)": 63.8, "r²SCAN-D4": 43.6}, {"member": "Ru(chd)(CO)2 + Si(OH)2(OSiH3)2 → RuH(OSi(OH)(OSiH3)2)(chd)(CO)2 (chd is 1,3-cyclohexadiene, C6H8)", "note": "Ru(chd)(CO)2 is a fragment of the precursor Ru(chd)(CO)3, and the cost of making it is left out.", "ωB97M-V": 56.5, "PW6B95-D3(BJ)": 66.2, "PBE0-D3(BJ)": 66.1, "r²SCAN-D4": 56.5}], "agreement": {"margin": 4.0, "all methods": {"on_each_member's_sign": {"agree": 7, "disagree": 0}, "on_each_pair's_order": {"agree": 15, "disagree": 5, "too_close_to_tell": 1}}, "PW6B95-D3(BJ) against ωB97M-V": {"on_each_member's_sign": {"agree": 7, "disagree": 0}, "on_each_pair's_order": {"agree": 19, "disagree": 0, "too_close_to_tell": 2}, "mean_difference": 0.557, "mean_absolute_difference_as_percent_of_the_mean_size": 14.1, "mean_absolute_difference_in_changes_between_members_as_percent_of_their_mean_size": 20.9}, "PBE0-D3(BJ) against ωB97M-V": {"on_each_member's_sign": {"agree": 7, "disagree": 0}, "on_each_pair's_order": {"agree": 19, "disagree": 1, "too_close_to_tell": 1}, "mean_difference": -1.04, "mean_absolute_difference_as_percent_of_the_mean_size": 15.9, "mean_absolute_difference_in_changes_between_members_as_percent_of_their_mean_size": 21.5}, "r²SCAN-D4 against ωB97M-V": {"on_each_member's_sign": {"agree": 7, "disagree": 0}, "on_each_pair's_order": {"agree": 15, "disagree": 5, "too_close_to_tell": 1}, "mean_difference": -20.7, "mean_absolute_difference_as_percent_of_the_mean_size": 43.4, "mean_absolute_difference_in_changes_between_members_as_percent_of_their_mean_size": 40.4}}}]}